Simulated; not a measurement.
{"property": "nucleation of a metal on a surface: a small cluster, flat against heaped", "metal": "Pd", "atoms": 2, "substrate": "Pt(111)", "series": ["Pd clusters on Pt(111), by the number of atoms", "Clusters of 2 atoms on Pt(111), by the metal", "Clusters of 2 Pd atoms, by the substrate"], "slab": "The slab was cut from the bulk crystal, and its lowest 32 atoms are held. Its cell has 64 atoms.", "method": "Plane-wave PAW DFT, with a dipole correction, a 3×3 k-mesh and 0.15 eV of Gaussian smearing, from which the energies are extrapolated to none. r²SCAN+rVV10 (cutoff 570 eV) chose the structures. RPBE (420 eV) and PBEsol (420 eV) relaxed those again wherever they give a value, with no wider search. Each of these has its own lattice constant. In the DFT code each final energy had a search for lower electronic states with collinear spins, which doesn't try every magnetic order. There is no spin–orbit, zero-point or thermal term, and no vibrations were calculated. The free atom is in each method's lowest state, which needn't be the real atom's.", "search": "The learned potentials PET-MAD-S v1.6.0 and PET-OMat-S v1.0.0 (with D3) relaxed 200 random, grown and altered starts, and any that split or came within 4.3 Å of its periodic image was dropped. r²SCAN+rVV10 at 450 eV on a 2×2 k-mesh shifted off Γ began to relax 7 of their low structures, and went on with 4, of which 1 had the full settings. A potential also chose some of the relaxations' steps, but every structure here ends on DFT's own forces (at most 0.06 eV/Å, or 0.08 in the other relaxed methods).", "definitions": "A cluster is heaped if an atom sits on top of others, or stands over 1.2 Å above one and clearly further from the slab, so an upright one counts. Any other is called flat, and can be tilted, puckered or even three-dimensional. Either may be a saddle. One under which a bond of the slab has parted counts apart, as reacted. Reactions, alloying and defects weren't searched for. But for their difference, the energies are of the lower of flat and heaped, and a positive binding is a gain.", "known_errors": "This method missed our own marks against measurements. In r²SCAN+rVV10, dimers' binding on metals had a median error of 47% (0.09 eV; always guessing the measured median gives 34%), too strong in 6 of 14, with the right sign in 10 of 11 changes over 0.1 eV. Lone atoms' binding, nearly all on metals, had a median error of 26% (0.53 eV; always guessing the measured median gives 15%), too strong in 21 of 26, with the right sign in 48 of 62 changes over 0.1 eV. Whether the flat cluster of six is the lower gave the observed wetting in 50 of 59 pairs, and wrongly said 'wets' in 9 and 'does not wet' in 0, while guessing that metals alone are wetted gets 50. No nitride, silica or passivated face was among these. A search of twice the effort from another seed, on 25 random pairs of this sort, ended over 0.1 eV lower for 8 of 129 structures and as much higher for 1 (by at most 1.2 eV, or 11% of that one's binding against free atoms). It found 6 forms that the first hadn't, and missed 3. With a denser mesh (and a metal one layer thicker) or a wider sheet, the binding per atom of 12 clusters of four against free atoms moved by at most 0.09 eV (2%). Heaped less flat moved by at most 0.11 eV (10% of its mean size), but for one case whose new search missed the lowest heap, by 2.0 eV.", "doubts": ["Bulk Pd is magnetic in r²SCAN+rVV10 and RPBE, which the real metal isn't.", "Some of these results are doubtful; see the notes after them."], "energies_eV": {"binding per atom, against lone adatoms": {"r²SCAN+rVV10": 0.07, "RPBE": 0.04, "PBEsol": 0.1}, "binding of the last atom, against a lone adatom": {"r²SCAN+rVV10": 0.14, "RPBE": 0.08, "PBEsol": 0.2}, "energy per atom over the bulk metal": {"r²SCAN+rVV10": 0.59, "RPBE": 0.38, "PBEsol": 0.68}, "binding per atom, against free atoms": {"r²SCAN+rVV10": 3.85, "RPBE": 2.72, "PBEsol": 3.77}}, "agreement_on_the_sign": {"binding per atom, against lone adatoms": "too close to tell, as a value is within 0.04 eV of zero"}, "forms_not_found": {"heaped": "Of the heaped structures that r²SCAN+rVV10 followed, 2 became flat."}, "structures_in_r²SCAN+rVV10": {"surface_cell_ang": [[11.1, 0.0], [5.55, 9.62]], "flat": {"shape": "a line", "raised_atoms": 0, "distances_between_neighbours_ang": [2.74], "each_atom's_nearest_in_the_slab_ang": ["Pt 2.57, Pt 2.61, Pt 2.62", "Pt 2.57, Pt 2.61, Pt 2.62"], "heights_over_the_clean_slab's_highest_atom_but_H_ang": [1.97, 1.97], "largest_move_of_a_slab_atom_but_H_ang": 0.11, "bader_charge_e": 0.21, "atoms'_Hirshfeld_moments_muB": [0.0, 0.0], "moment_of_the_cell_muB": 0.0, "work_function_eV": 5.02, "binding_within_the_cluster_lifted_off_and_frozen_eV": 1.3, "binding_of_that_frozen_cluster_to_the_slab_eV": 6.39, "distance_to_its_periodic_image_ang": 8.4, "atoms_from_its_middle_ang": ["Pd 0.68 -1.19 0.00", "Pd -0.68 1.19 0.00"], "nearest_slab_atoms_ang": ["Pt -2.12 0.38 -1.97", "Pt -0.73 -2.03 -1.97", "Pt 0.83 0.48 -2.00", "Pt 2.21 -2.03 -1.96", "Pt -0.65 2.93 -1.96"]}}, "lone_adatom": {"binding_against_the_free_atom_eV": {"r²SCAN+rVV10": 3.78, "RPBE": 2.68, "PBEsol": 3.67}, "in_r²SCAN+rVV10": {"each_atom's_nearest_in_the_slab_ang": ["Pt 2.57, Pt 2.57, Pt 2.57"], "heights_over_the_clean_slab's_highest_atom_but_H_ang": [1.94], "largest_move_of_a_slab_atom_but_H_ang": 0.1, "bader_charge_e": 0.15, "atoms'_Hirshfeld_moments_muB": [0.0], "moment_of_the_cell_muB": 0.0, "work_function_eV": 5.29}}, "free_atom's_unpaired_electrons": {"r²SCAN+rVV10": 0.0, "RPBE": 0.0, "PBEsol": 0.0}, "bulk_metal_cohesive_energy_eV": {"r²SCAN+rVV10": 4.44, "RPBE": 3.09, "PBEsol": 4.44}, "clean_slab_in_r²SCAN+rVV10": {"work_function_eV": 5.83}, "notes_on_the_results": {"doubts": ["The program questioned the state or energy of the lone adatom in r²SCAN+rVV10 (unconfirmed_nonmagnetic_state), the flat cluster in r²SCAN+rVV10 (unconfirmed_nonmagnetic_state) and the clean slab in r²SCAN+rVV10 (unconfirmed_nonmagnetic_state)."]}, "run_times": ["search for a cluster's structures on the learned potential PET-MAD-S v1.6.0, 2 runs (65 to 66 atoms): 129 to 216 s each on 8 vCPUs (AMD EPYC).", "search for a cluster's structures on the learned potential PET-OMat-S v1.0.0, 2 runs (65 to 66 atoms): 71 to 127 s each on 8 vCPUs (AMD EPYC, Intel Xeon).", "r²SCAN+rVV10 points of a first look at a cluster (first steps chosen on PET-MAD-S v1.6.0, corrected to them), in the DFT code, 5 runs (65 to 66 atoms): 18 to 19 s each on one H100.", "r²SCAN+rVV10 points of a first look at a cluster (first steps chosen on PET-OMat-S v1.0.0, corrected to them), in the DFT code, 4 runs (66 atoms): 17 to 35 s each on one H100.", "r²SCAN+rVV10 points that relax a cluster (first steps chosen on PET-OMat-S v1.0.0, corrected to them), in the DFT code, 3 runs (66 atoms): 14 to 28 s each on one H100.", "r²SCAN+rVV10 points that relax a cluster, with the search for lower states (first steps chosen on PET-MAD-S v1.6.0, corrected to them), in the DFT code, 2 runs (65 to 66 atoms): 80 to 88 s each on one H100.", "RPBE points that relax a cluster, with the search for lower states (first steps chosen on PET-MAD-S v1.6.0, corrected to them), in the DFT code, 2 runs (65 to 66 atoms): 30 to 33 s each on one H100.", "PBEsol points that relax a cluster, with the search for lower states (first steps chosen on PET-MAD-S v1.6.0, corrected to them), in the DFT code, 2 runs (65 to 66 atoms): 28 to 29 s each on one H100.", "r²SCAN+rVV10 single points of a cluster lifted off its slab, with the search for lower states, in the DFT code (2 atoms): 9 s on one H100.", "r²SCAN+rVV10 relaxation of a bulk metal in the DFT code, 2 runs (1 atoms): 10 to 12 s each on 8 vCPUs (AMD EPYC).", "r²SCAN+rVV10 relaxation of a clean slab (64 atoms): 1,305 s on 16 vCPUs (AMD EPYC).", "test of whether clusters break a slab's bonds, on the learned potential PET-MAD-S v1.6.0 (68 atoms): 83 s on 4 vCPUs (Intel Xeon).", "test of whether clusters break a slab's bonds, on the learned potential PET-OMat-S v1.0.0 (68 atoms): 33 s on 4 vCPUs (Intel Xeon).", "RPBE relaxation of a bulk metal in the DFT code, 2 runs (1 atoms): 8 to 12 s each on 8 vCPUs (AMD EPYC).", "RPBE relaxation of a clean slab, 2 runs (64 atoms): 14 to 230 s each on 16 vCPUs (AMD EPYC).", "PBEsol relaxation of a bulk metal in the DFT code, 2 runs (1 atoms): 7 s each on 8 vCPUs (AMD EPYC).", "PBEsol relaxation of a clean slab, 2 runs (64 atoms): 18 to 236 s each on 16 vCPUs (AMD EPYC).", "r²SCAN+rVV10 single point of a clean slab, with the search for lower states, in the DFT code (64 atoms): 1,321 s on 16 vCPUs (AMD EPYC).", "r²SCAN+rVV10 states of a free atom in the DFT code (1 atoms): 141 s on 8 vCPUs (AMD EPYC).", "RPBE single point of a clean slab, with the search for lower states, in the DFT code (64 atoms): 271 s on 16 vCPUs (AMD EPYC).", "RPBE states of a free atom in the DFT code (1 atoms): 18 s on 8 vCPUs (AMD EPYC).", "PBEsol single point of a clean slab, with the search for lower states, in the DFT code (64 atoms): 246 s on 16 vCPUs (AMD EPYC).", "PBEsol states of a free atom in the DFT code (1 atoms): 14 s on 8 vCPUs (AMD EPYC)."]}